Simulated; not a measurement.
{"material": "Cmce Ga(111) on R3m GeTe(11-20)", "family": "metals on semiconductors and insulators", "design": {"substrate": "GeTe", "film": "Ga", "fit": 1}, "method": "One abrupt interface between two stoichiometric slabs in vacuum, at 0 K, with the film strained to the substrate. Indices are on the axes of each space group's standard setting. Each crystal was relaxed beforehand in r²SCAN+rVV10 in VASP. The learned potential PET-MAD ranked its faces and endings, and with D3 chose the arrangement, and but for magnetic metals and some other magnets set the film's thinning and inner displacements and each slab's far face, which DFT holds as they are. r²SCAN+rVV10 in our DFT code (PAW, 480 eV, dipole correction) relaxed up to 6 Å on each side of the interface, and the same atoms of each slab alone, for up to three pairs of endings. The values are those of the pair with the highest work of separation less the cost of its two cuts, which is the potential's less what the bare slabs gain in DFT. Band edges are those of the unstrained bulk crystals in HSE06, plus any spin–orbit shift, lined up by the atoms' potentials in each slab's middle, and followed to the interface along any field there. The spin–orbit shifts of GeTe are HSE06's own, on that build. They're how far the whole zone's edges move, against the mean potential, when the coupling is turned on.", "check_against_measurements": {"summary": "The barriers were compared with published measurements on 249 pairs, whatever face was measured and with a pair's two barriers related by its measured gap, and were 0.45 eV off for electrons and 0.53 for holes (root mean square), with the largest misses on wide gaps. Their differences between two substrates under one metal beat predicting none, though for electrons only narrowly without the gaps of over 5 eV, but those between two metals on one substrate didn't: they were 0.44 eV off against 0.38, though 70% of those measured at 0.2 eV or more had the right sign. The works were compared with those of 62 pairs, mostly from liquid drops on ceramics or glass and then raised by 28% (the median by which the solid metals' calculated surface energies exceed their liquids' measured surface tensions), and were 0.76 J/m² too high on average, most of all on nitrides, SiC and diamond, and their differences were worse than predicting none (1.04 against 0.54 J/m²). The dipole is unchecked. Where two metals' barriers were calculated to differ by 0.65 eV or more, the measured difference was typically a third of that, so a ranking of metals is the calculation's, and may not hold in real contacts. The 25 electron barriers that were calculated at 0.6 eV or less, with 1.5 eV or more for holes, were 0.5 eV too low on average. About a fifth of the library was added after this comparison: most of its magnets, ordered alloys and semimetals, every crystal of over 24 atoms, and those with Pr, Nd or a noble gas. Eleven electron barriers with those metals, seven of them Cr's, were then 0.77 eV off, or 0.43 without Cr on BN, which was 2.2 eV too low. Three more were stopped unfinished.", "properties": {"electron barrier": {"bar": "missed, with an error in a change of substrate of 0.63 eV, against a bar of 0.40 and 1.31 for predicting no change", "least_change_taken_as_resolved": "0.65 eV"}, "hole barrier": {"bar": "missed, with an error in a change of substrate of 0.80 eV, against a bar of 0.40 and 1.71 for predicting no change", "least_change_taken_as_resolved": "0.8 eV"}}, "failed": {"a barrier's change between two metals on one substrate": "an error of 0.44 eV, against a bar of 0.40 and 0.38 for predicting no change", "work of separation": "an error in a change of 1.04 J/m², against a bar of 0.45 and 0.54 for predicting no change"}}, "known_limit": "Against measurements of liquid metals on crystals with a gap, this method's works of separation did worse than predicting no change. They are those of ideal, clean faces, and can be many times the measured ones, above all on diamond, SiC and nitrides. Our DFT code often warns that a k-mesh, which is shifted off Γ, lacks the crystal's symmetry. For 107 bulk crystals with that warning, the HSE06 gaps were within 0.1 eV of VASP's. Its effect on the slabs is untested.", "warnings": ["Nothing tests how far the two crystals would react in time, or whether this interface could be grown. Other faces, endings or oxygen contents can give very different values."], "caution": "Some of these results are doubtful; see the notes after them.", "substrate": {"formula": "GeTe", "space_group": "R3m", "lattice_lengths_A": [4.177, 4.177, 10.751], "face": "(11-20)", "cells_in_the_ending": 1, "outer_planes_before_relaxing": "GeTe, GeTe at 2.1 Å", "on_the_relaxed_bare_face": "each element's outermost atom lies at a depth of 0.0 Å for Te and 0.2 Å for Ge", "hse06_gap_eV": 0.6, "r2scan_rvv10_gap_without_spin_orbit_coupling_eV": 0.55, "spin_orbit_coupling_included": true, "bare_ionisation_energy_eV": 4.68, "bare_electron_affinity_eV": 4.08}, "film": {"formula": "Ga", "space_group": "Cmce", "lattice_lengths_A": [4.465, 7.564, 4.483], "face": "(111)", "cells_in_the_ending": 1, "outer_planes_before_relaxing": "Ga, Ga at 0.5 Å, Ga at 0.9 Å, Ga at 1.4 Å", "note": "The lattice lengths are the unstrained crystal's, and the bare levels the strained film's.", "bare_work_function_eV": 4.36}, "fit": "2 cells of Ga(111) on 2 of GeTe(11-20), with [1-10] along [1-10-1], in 51.9 Å² and 76 atoms; the film is strained by +2.4% and −2.4% in the plane and +0.2% along its normal", "values": {"electron_barrier_eV": 0.48, "hole_barrier_eV": 0.12, "work_of_separation_J_per_m2": 0.94, "shortest_distance_across_A": 2.68, "interface_dipole_eV": -0.19}, "standard_errors": {}, "definitions": {"electron_barrier_eV": "The substrate's conduction edge less the Fermi level.", "hole_barrier_eV": "The Fermi level less the substrate's valence edge.", "work_of_separation_J_per_m2": "The energy to part the interface into two relaxed slabs, with the film still strained.", "shortest_distance_across_A": "The shortest distance between an atom of the substrate and one of the film.", "interface_dipole_eV": "How far joining raises the film's levels against the substrate's, from where a common vacuum level puts them."}, "search": ["the learned potential PET-MAD, with D3's dispersion, relaxed 32 placings, and has a work of separation of 0.98 J/m² for this one", "GeTe ends, before relaxing and in one cell of its face, in GeTe, GeTe at 2.1 Å", "Ga ends, before relaxing and in one cell of its face, in Ga, Ga at 0.5 Å, Ga at 0.9 Å, Ga at 1.4 Å"], "other_endings": [], "bonding": "shortest distance across 2.68 Å (Ga–Ge, the film's atom first); contacts within 1.17 times their covalent radii and 0.7 Å of both atoms' shortest: Ga–Ge 3.9 per nm² at 2.68–2.69 Å, Ga–Te 3.9 per nm² at 2.69–2.73 Å", "structure": {"cell_A": [[4.32, 0.0, 0.0], [0.562, 12.004, 0.0], [0.0, 0.0, 46.08]], "symbols": "Ge Te Ge Te Ge Te Ge Te Ge Te Ge Te Ge Te Ge Te Ge Te Ge Te Ge Te Ge Te Ge Te Ge Te Ge Te Ge Te Ge Te Ge Te Ge Te Ge Te Ge Te Ge Te Ga Ga Ga Ga Ga Ga Ga Ga Ga Ga Ga Ga Ga Ga Ga Ga Ga Ga Ga Ga Ga Ga Ga Ga Ga Ga Ga Ga Ga Ga Ga Ga", "substrate_atoms": 44, "positions_from_the_learned_potential_A": [[4.3, 6.07, 6.9], [4.1, 2.76, 6.63], [2.08, 2.94, 8.51], [2.08, 5.78, 8.7], [4.51, 6.08, 10.98], [4.14, 2.79, 10.9], [2.28, 2.99, 12.96], [2.13, 5.79, 12.96], [4.58, 5.99, 15.05], [4.15, 2.79, 15.05], [2.28, 2.99, 17.14], [2.13, 5.79, 17.14], [4.58, 5.99, 19.23], [4.15, 2.79, 19.23], [2.28, 2.99, 21.31], [2.13, 5.79, 21.31], [4.53, 6.04, 23.38], [4.13, 2.79, 23.41], [2.23, 2.92, 25.52], [2.13, 5.76, 25.64], [4.32, 6.11, 27.51], [4.18, 2.78, 27.47], [4.02, 0.07, 6.9], [4.39, 8.76, 6.63], [2.36, 8.94, 8.51], [2.36, 11.78, 8.7], [4.23, 0.08, 10.98], [4.42, 8.8, 10.9], [2.56, 8.99, 12.96], [2.41, 11.8, 12.96], [4.86, 11.99, 15.05], [4.43, 8.8, 15.05], [2.56, 8.99, 17.14], [2.41, 11.8, 17.14], [4.86, 11.99, 19.23], [4.43, 8.8, 19.23], [2.56, 8.99, 21.31], [2.41, 11.8, 21.31], [4.83, 11.99, 23.45], [4.48, 8.81, 23.38], [2.31, 9.01, 25.47], [2.41, 11.8, 25.51], [0.16, 0.05, 27.78], [4.44, 8.83, 27.39], [3.45, 6.65, 39.45], [4.32, 9.11, 39.4], [2.18, 10.28, 39.28], [1.35, 7.13, 38.33], [1.18, 9.35, 36.88], [4.27, 5.68, 36.65], [2.35, 7.08, 35.93], [3.46, 9.54, 35.51], [0.9, 5.85, 34.1], [2.12, 8.3, 33.54], [4.45, 9.68, 33.04], [3.2, 6.02, 32.7], [3.18, 8.24, 31.13], [4.36, 10.92, 30.63], [4.37, 6.09, 30.19], [1.07, 8.68, 29.96], [1.01, 0.65, 39.45], [1.88, 3.1, 39.4], [4.06, 4.28, 39.28], [3.23, 1.13, 38.33], [3.06, 3.35, 36.88], [2.39, 11.69, 36.65], [4.22, 1.07, 35.93], [1.02, 3.54, 35.51], [3.38, 11.87, 34.04], [4.01, 2.27, 33.55], [2.03, 3.66, 33.05], [0.86, 0.07, 32.54], [0.82, 2.35, 31.13], [2.13, 4.88, 30.55], [1.8, 0.19, 29.87], [3.05, 2.62, 29.91]], "relaxed_positions_A": [[4.3, 6.07, 6.9], [4.1, 2.76, 6.63], [2.08, 2.94, 8.51], [2.08, 5.78, 8.7], [4.51, 6.08, 10.98], [4.14, 2.79, 10.9], [2.28, 2.99, 12.96], [2.13, 5.79, 12.96], [4.58, 5.99, 15.05], [4.15, 2.79, 15.05], [2.28, 2.99, 17.14], [2.13, 5.79, 17.14], [4.58, 5.99, 19.23], [4.15, 2.79, 19.23], [2.28, 2.99, 21.31], [2.13, 5.79, 21.31], [4.52, 6.04, 23.38], [4.17, 2.79, 23.37], [2.26, 2.93, 25.46], [2.14, 5.78, 25.56], [4.31, 6.13, 27.46], [4.17, 2.79, 27.44], [4.02, 0.07, 6.9], [4.39, 8.76, 6.63], [2.36, 8.94, 8.51], [2.36, 11.78, 8.7], [4.23, 0.08, 10.98], [4.42, 8.8, 10.9], [2.56, 8.99, 12.96], [2.41, 11.8, 12.96], [4.86, 11.99, 15.05], [4.43, 8.8, 15.05], [2.56, 8.99, 17.14], [2.41, 11.8, 17.14], [4.86, 11.99, 19.23], [4.43, 8.8, 19.23], [2.56, 8.99, 21.31], [2.41, 11.8, 21.31], [4.85, 12.0, 23.43], [4.46, 8.8, 23.37], [2.31, 9.03, 25.44], [2.41, 11.81, 25.54], [0.09, 0.05, 27.73], [4.43, 8.84, 27.39], [3.45, 6.67, 39.47], [4.32, 9.13, 39.42], [2.18, 10.3, 39.3], [1.35, 7.16, 38.35], [1.18, 9.38, 36.9], [4.27, 5.71, 36.67], [2.34, 7.1, 35.95], [3.46, 9.57, 35.53], [0.9, 5.92, 34.09], [2.11, 8.29, 33.5], [4.45, 9.68, 33.1], [3.21, 6.0, 32.65], [3.15, 8.27, 31.12], [4.3, 10.92, 30.6], [4.25, 6.04, 30.14], [1.02, 8.62, 29.95], [1.01, 0.67, 39.47], [1.88, 3.13, 39.42], [4.06, 4.3, 39.3], [3.23, 1.15, 38.35], [3.06, 3.37, 36.9], [2.39, 11.71, 36.67], [4.22, 1.1, 35.95], [1.02, 3.57, 35.53], [3.38, 11.92, 34.03], [4.03, 2.26, 33.52], [2.04, 3.67, 33.11], [0.88, 0.04, 32.47], [0.77, 2.42, 31.12], [2.02, 4.85, 30.52], [1.73, 0.19, 29.84], [3.02, 2.59, 29.87]], "largest_force_eV_per_A": 0.013}, "notes_on_the_results": {"warnings": ["The comparison with measurements had no search of the whole zone, and took every spin–orbit shift from r²SCAN, so it doesn't test how the edges of GeTe are found here."]}, "run_times": ["structure search with the learned potential PET-MAD and D3 (76 atoms): 104 s on 16 vCPUs (AMD EPYC).", "r²SCAN+rVV10 potentials and edges of a bulk crystal in our DFT code (2 atoms): 11 s on 16 vCPUs (AMD EPYC).", "HSE06 band edges of a bulk crystal in our DFT code (2 atoms): 11 s on 16 vCPUs (AMD EPYC).", "r²SCAN+rVV10 relaxation of a slab in our DFT code, 3 runs (32 to 76 atoms): 64 to 411 s each on 16 vCPUs (Intel Xeon).", "r²SCAN+rVV10 single point of a slab in our DFT code, 3 runs (32 to 76 atoms): 57 to 435 s each on 16 vCPUs (Intel Xeon).", "HSE06 band edges of GeTe, at listed points and over the zone, in our DFT code (2 atoms): 11 s on 16 vCPUs (AMD EPYC).", "HSE06 band edges of GeTe over the zone, without and with spin–orbit coupling, each started from r²SCAN, in our DFT code (2 atoms): 110 s on 16 vCPUs (Intel Xeon)."]}